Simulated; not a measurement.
{"material": "R-3m Ba₃P₂O₈(01-15) on P4/nbm BaAl₂Te₄(100)", "family": "junctions of semiconductors and insulators", "design": {"substrate": "BaAl2Te4", "film": "Ba3P2O8", "fit": 1}, "method": "One abrupt interface between two stoichiometric slabs in vacuum, at 0 K, with the film strained to the substrate. Indices are on the axes of each space group's standard setting. Each crystal was relaxed beforehand in r²SCAN+rVV10 in VASP. The learned potential PET-MAD ranked its faces and endings, and with D3 chose the arrangement, and but for magnetic metals and some other magnets set the film's thinning and inner displacements and each slab's far face, which DFT holds as they are. r²SCAN+rVV10 in our DFT code (PAW, 480 eV, dipole correction) relaxed up to 6 Å on each side of the interface, and the same atoms of each slab alone, for up to three pairs of endings. The values are those of the pair with the highest work of separation less the cost of its two cuts, which is the potential's less what the bare slabs gain in DFT. Band edges are those of the unstrained bulk crystals in HSE06, plus any spin–orbit shift from r²SCAN in VASP, lined up by the atoms' potentials in each slab's middle, and followed to the interface along any field there.", "check_against_measurements": {"summary": "The valence offsets were compared with published measurements on 103 pairs, whatever face was measured, and the conduction offsets on 40, many of them derived from measured gaps. They were 0.91 and 0.93 eV off (root mean square). Half of the valence offsets were within 0.38 eV, but 19 missed by over 1 eV, and the worst by 3.9 eV. Sorted afterwards, those with a face that is said to be made neutral by a partly filled plane, or with a warning of a field, did no better than predicting no change, and those with a gap of over 6 eV were about 1.2 eV off. The work and the dipole are unchecked. About a fifth of the library was added after this comparison: most of its magnets, ordered alloys and semimetals, every crystal of over 24 atoms, and those with Pr, Nd or a noble gas.", "properties": {"valence offset": {"bar": "missed, with a mean error in a change of 0.92 eV, against a bar of 0.35 and 1.76 for predicting no change", "least_change_taken_as_resolved": "0.95 eV"}, "conduction offset": {"bar": "missed, with a mean error in a change of 0.70 eV, against a bar of 0.35 and 1.42 for predicting no change", "least_change_taken_as_resolved": "0.95 eV"}}}, "known_limit": "Our DFT code often warns that a k-mesh, which is shifted off Γ, lacks the crystal's symmetry. For 107 bulk crystals with that warning, the HSE06 gaps were within 0.1 eV of VASP's. Its effect on the slabs is untested.", "warnings": ["Nothing tests how far the two crystals would react in time, or whether this interface could be grown. Other faces, endings or oxygen contents can give very different values."], "caution": "Some of these results are doubtful; see the notes after them.", "substrate": {"formula": "BaAl2Te4", "space_group": "P4/nbm", "lattice_lengths_A": [8.543, 8.543, 6.718], "face": "(100)", "cells_in_the_ending": 1, "outer_planes_before_relaxing": "Te₂, BaAl₂ at 1.4 Å, Te₂ at 2.9 Å", "on_the_relaxed_bare_face": "each element's outermost atom lies at a depth of 0.0 Å for Te, 1.4 Å for Al and 1.6 Å for Ba", "hse06_gap_eV": 2.01, "r2scan_rvv10_gap_without_spin_orbit_coupling_eV": 1.94, "spin_orbit_coupling_included": true, "bare_ionisation_energy_eV": 5.72, "bare_electron_affinity_eV": 3.71}, "film": {"formula": "Ba3P2O8", "space_group": "R-3m", "lattice_lengths_A": [5.575, 5.575, 20.902], "face": "(01-15)", "cells_in_the_ending": 1, "outer_planes_before_relaxing": "O₃, O at 0.6 Å, Ba₃P₂ at 1.0 Å, O at 1.5 Å", "on_the_relaxed_bare_face": "each element's outermost atom lies at a depth of 0.0 Å for O, 0.9 Å for Ba and 0.9 Å for P", "note": "The lattice lengths are the unstrained crystal's, and the bare levels the strained film's.", "hse06_gap_eV": 7.06, "r2scan_rvv10_gap_without_spin_orbit_coupling_eV": 5.98, "spin_orbit_coupling_included": true, "bare_ionisation_energy_eV": 7.41, "bare_electron_affinity_eV": 0.35}, "fit": "2 cells of Ba₃P₂O₈(01-15) on 2 of BaAl₂Te₄(100), with [12-3-1] along [01-1], in 114.8 Å² and 226 atoms; the film is strained by −0.5% and −2.8% in the plane and +1.4% along its normal", "values": {"valence_offset_eV": -2.95, "conduction_offset_eV": 2.1, "work_of_separation_J_per_m2": 0.46, "shortest_distance_across_A": 2.6, "interface_dipole_eV": -1.25, "alignment": "straddling (type I), with the lower conduction edge in BaAl₂Te₄ and the higher valence edge in BaAl₂Te₄"}, "standard_errors": {}, "definitions": {"valence_offset_eV": "The film's valence edge less the substrate's.", "conduction_offset_eV": "The film's conduction edge less the substrate's.", "work_of_separation_J_per_m2": "The energy to part the interface into two relaxed slabs, with the film still strained.", "shortest_distance_across_A": "The shortest distance between an atom of the substrate and one of the film.", "interface_dipole_eV": "How far joining raises the film's levels against the substrate's, from where a common vacuum level puts them."}, "search": ["the learned potential PET-MAD, with D3's dispersion, relaxed 32 placings, and has a work of separation of 0.47 J/m² for this one", "BaAl₂Te₄ ends, before relaxing and in one cell of its face, in Te₂, BaAl₂ at 1.4 Å, Te₂ at 2.9 Å", "Ba₃P₂O₈ ends, before relaxing and in one cell of its face, in O₃, O at 0.6 Å, Ba₃P₂ at 1.0 Å, O at 1.5 Å"], "other_endings": [], "bonding": "shortest distance across 2.60 Å (O–Ba, the film's atom first); contacts within 1.17 times their covalent radii and 0.7 Å of both atoms' shortest: O–Ba 2.6 per nm² at 2.60–2.79 Å, Ba–Te 4.4 per nm² at 3.48–4.02 Å", "structure": {"cell_A": [[6.718, 8.543, 0.0], [-6.718, 8.543, 0.0], [0.0, 0.0, 53.76]], "symbols": "Te Te Ba Al Al Te Te Te Te Ba Al Al Te Te Te Te Ba Al Al Te Te Te Te Ba Al Al Te Te Te Te Ba Al Al Te Te Te Te Ba Al Al Te Te Te Te Ba Al Al Te Te Te Te Ba Al Al Te Te Te Te Ba Al Al Te Te Te Te Ba Al Al Te Te O O O O Ba P Ba P Ba O O O O O O O O Ba P Ba P Ba O O O O O O O O Ba P Ba P Ba O O O O O O O O Ba P Ba P Ba O O O O O O O O Ba P Ba P Ba O O O O O O O O Ba P Ba P Ba O O O O O O O O Ba P Ba P Ba O O O O O O O O Ba P Ba P Ba O O O O O O O O Ba P Ba P Ba O O O O O O O O Ba P Ba P Ba O O O O O O O O Ba P Ba P Ba O O O O O O O O Ba P Ba P Ba O O O O", "substrate_atoms": 70, "positions_from_the_learned_potential_A": [[-1.68, 14.3, 6.78], [1.68, 2.79, 6.78], [6.72, 8.54, 8.39], [-0.0, 4.27, 8.14], [3.36, 4.28, 8.17], [1.68, 5.7, 9.63], [-1.68, 11.39, 9.63], [5.03, 7.1, 11.09], [-5.02, 9.99, 11.09], [0.0, 4.27, 12.52], [0.0, 0.0, 12.52], [-3.36, 8.54, 12.52], [1.69, 7.11, 13.95], [-1.69, 9.98, 13.95], [-1.69, 14.25, 15.35], [1.69, 2.84, 15.35], [0.0, 0.0, 16.79], [0.0, 4.27, 16.79], [3.36, 4.27, 16.79], [1.69, 5.71, 18.22], [-1.69, 11.38, 18.22], [5.03, 7.11, 19.62], [-5.03, 9.98, 19.62], [0.0, 4.27, 21.06], [0.0, 0.0, 21.06], [-3.36, 8.54, 21.06], [1.7, 7.16, 22.53], [-1.7, 9.98, 22.45], [-1.72, 14.2, 24.0], [1.67, 2.76, 23.91], [6.67, 8.49, 25.12], [-0.06, 4.19, 25.3], [-3.33, 12.65, 25.4], [1.64, 5.46, 26.81], [-1.6, 11.05, 26.47], [-1.68, 5.76, 6.78], [1.68, 11.33, 6.78], [-0.0, 8.54, 8.39], [-0.0, 12.82, 8.14], [-3.36, 4.28, 8.17], [1.68, 14.25, 9.63], [-1.68, 2.84, 9.63], [-1.69, 7.1, 11.09], [1.69, 9.99, 11.09], [0.0, 12.81, 12.52], [0.0, 8.54, 12.52], [3.36, 8.54, 12.52], [-5.03, 7.11, 13.95], [5.03, 9.98, 13.95], [-1.69, 5.71, 15.35], [1.69, 11.38, 15.35], [0.0, 8.54, 16.79], [0.0, 12.81, 16.79], [3.36, 12.81, 16.79], [1.69, 14.25, 18.22], [-1.69, 2.84, 18.22], [-1.69, 7.11, 19.62], [1.69, 9.98, 19.62], [0.0, 12.81, 21.06], [0.0, 8.54, 21.06], [3.36, 8.54, 21.06], [-5.03, 7.08, 22.47], [5.03, 10.0, 22.46], [-1.56, 5.8, 23.94], [1.72, 11.37, 23.95], [1.26, 8.97, 26.86], [0.02, 12.78, 25.4], [-3.31, 4.37, 25.19], [1.77, 14.4, 26.63], [-1.79, 2.71, 26.71], [-2.02, 9.39, 46.98], [-4.15, 6.58, 46.9], [-5.69, 8.63, 46.83], [-0.21, 11.12, 46.39], [-1.61, 13.46, 45.86], [-5.04, 7.49, 46.06], [-1.68, 6.77, 46.08], [-1.35, 10.17, 45.87], [1.97, 12.82, 45.82], [0.49, 15.12, 45.54], [0.98, 6.78, 45.09], [-0.73, 9.15, 44.86], [-4.26, 8.02, 44.84], [-3.53, 5.18, 43.71], [4.81, 6.58, 43.71], [-0.12, 12.81, 43.74], [-1.59, 6.73, 43.26], [-2.86, 9.16, 42.95], [0.52, 11.73, 42.85], [0.62, 15.21, 42.75], [-2.7, 5.85, 42.62], [0.66, 8.42, 42.54], [-0.62, 10.85, 42.27], [-3.61, 6.74, 41.73], [-2.03, 4.78, 41.72], [1.32, 12.37, 41.71], [-1.3, 13.72, 40.55], [0.26, 6.54, 40.53], [-1.32, 8.5, 40.54], [0.61, 15.26, 39.97], [2.68, 13.38, 39.66], [-0.68, 7.4, 39.65], [-0.6, 10.88, 39.53], [-0.51, 14.36, 39.4], [-3.87, 8.38, 39.4], [-1.81, 6.5, 39.08], [-1.45, 15.22, 38.53], [0.13, 13.26, 38.52], [0.12, 8.04, 38.5], [-2.5, 9.39, 37.35], [-4.3, 6.48, 37.33], [-5.88, 8.43, 37.33], [-0.59, 10.92, 36.77], [-1.88, 13.32, 36.46], [-5.24, 7.34, 36.45], [-1.8, 6.55, 36.32], [-1.71, 10.02, 36.2], [1.65, 12.59, 36.19], [0.35, 14.98, 35.88], [0.71, 6.62, 35.32], [-1.07, 8.93, 35.31], [-4.44, 7.97, 35.3], [-3.7, 5.06, 34.15], [4.57, 6.41, 34.12], [-0.36, 12.64, 34.13], [-1.77, 6.56, 33.54], [-3.08, 8.97, 33.31], [0.29, 11.56, 33.24], [0.37, 15.02, 33.12], [-2.91, 5.67, 32.98], [0.44, 8.25, 32.93], [-0.84, 10.68, 32.65], [-3.83, 6.55, 32.1], [-2.28, 4.59, 32.07], [1.1, 12.2, 32.11], [-1.48, 13.75, 31.05], [0.11, 6.44, 30.64], [-1.57, 8.31, 30.87], [0.52, 15.16, 30.35], [2.4, 13.11, 29.97], [-0.94, 7.3, 29.87], [-0.93, 10.84, 29.94], [-0.66, 14.26, 29.83], [-4.09, 8.16, 29.91], [-2.05, 6.36, 29.34], [5.2, 6.62, 28.94], [-0.03, 13.08, 29.11], [-0.28, 8.11, 28.74], [1.34, 5.12, 46.98], [-0.79, 2.31, 46.9], [-2.33, 4.36, 46.83], [3.14, 6.84, 46.39], [1.74, 9.19, 45.86], [-1.68, 3.22, 46.06], [1.68, 2.5, 46.08], [2.01, 5.9, 45.87], [5.33, 8.55, 45.82], [3.85, 10.85, 45.54], [-2.38, 11.05, 45.09], [2.63, 4.88, 44.86], [-0.9, 3.75, 44.84], [-0.17, 0.91, 43.71], [1.45, 10.85, 43.71], [3.24, 8.54, 43.74], [1.77, 2.46, 43.26], [0.49, 4.89, 42.95], [3.88, 7.45, 42.85], [3.98, 10.94, 42.75], [0.66, 1.58, 42.62], [-2.69, 12.69, 42.54], [2.74, 6.57, 42.27], [-0.25, 2.47, 41.73], [-5.39, 9.05, 41.72], [4.68, 8.1, 41.71], [2.05, 9.45, 40.55], [-3.1, 10.81, 40.53], [2.04, 4.22, 40.54], [3.97, 10.99, 39.97], [6.03, 9.11, 39.66], [-4.04, 11.67, 39.65], [2.76, 6.61, 39.53], [2.85, 10.08, 39.4], [-0.51, 4.11, 39.4], [1.55, 2.23, 39.08], [1.91, 10.95, 38.53], [3.49, 8.99, 38.52], [-3.24, 12.31, 38.5], [0.85, 5.12, 37.35], [-0.94, 2.2, 37.33], [-2.52, 4.16, 37.33], [2.77, 6.65, 36.77], [1.48, 9.04, 36.46], [-1.88, 3.07, 36.45], [1.56, 2.28, 36.32], [1.65, 5.75, 36.2], [5.01, 8.32, 36.19], [3.71, 10.71, 35.88], [-2.65, 10.89, 35.32], [2.29, 4.66, 35.31], [-1.08, 3.7, 35.3], [-0.35, 0.78, 34.15], [1.22, 10.69, 34.12], [3.0, 8.37, 34.13], [1.57, 2.3, 33.58], [0.28, 4.7, 33.31], [3.64, 7.29, 33.25], [3.7, 10.75, 33.11], [0.44, 1.42, 32.99], [-2.9, 12.52, 33.04], [2.52, 6.39, 32.66], [-0.5, 2.29, 32.12], [-5.67, 8.86, 32.09], [4.43, 7.94, 32.1], [1.83, 9.31, 31.01], [-3.46, 10.5, 31.07], [1.71, 3.97, 31.03], [3.74, 10.76, 30.24], [5.72, 8.94, 30.07], [-4.32, 11.42, 30.15], [2.81, 6.27, 29.99], [2.55, 9.85, 29.78], [-0.68, 4.02, 29.84], [1.3, 2.02, 29.47], [1.61, 10.71, 28.9], [3.11, 8.72, 28.9], [-3.37, 12.11, 29.19]], "relaxed_positions_A": [[-1.68, 14.3, 6.78], [1.68, 2.79, 6.78], [6.72, 8.54, 8.39], [-0.0, 4.27, 8.14], [3.36, 4.28, 8.17], [1.68, 5.7, 9.63], [-1.68, 11.39, 9.63], [5.03, 7.1, 11.09], [-5.02, 9.99, 11.09], [0.0, 4.27, 12.52], [0.0, 0.0, 12.52], [-3.36, 8.54, 12.52], [1.69, 7.11, 13.95], [-1.69, 9.98, 13.95], [-1.69, 14.25, 15.35], [1.69, 2.84, 15.35], [0.0, 0.0, 16.79], [0.0, 4.27, 16.79], [3.36, 4.27, 16.79], [1.69, 5.71, 18.22], [-1.69, 11.38, 18.22], [5.03, 7.11, 19.62], [-5.03, 9.98, 19.62], [0.0, 4.27, 21.06], [0.0, 0.0, 21.06], [-3.36, 8.54, 21.06], [1.7, 7.16, 22.54], [-1.69, 9.96, 22.46], [-1.74, 14.2, 24.03], [1.67, 2.76, 23.9], [6.69, 8.49, 25.11], [-0.06, 4.19, 25.28], [-3.35, 12.64, 25.42], [1.6, 5.44, 26.85], [-1.63, 11.03, 26.5], [-1.68, 5.76, 6.78], [1.68, 11.33, 6.78], [-0.0, 8.54, 8.39], [-0.0, 12.82, 8.14], [-3.36, 4.28, 8.17], [1.68, 14.25, 9.63], [-1.68, 2.84, 9.63], [-1.69, 7.1, 11.09], [1.69, 9.99, 11.09], [0.0, 12.81, 12.52], [0.0, 8.54, 12.52], [3.36, 8.54, 12.52], [-5.03, 7.11, 13.95], [5.03, 9.98, 13.95], [-1.69, 5.71, 15.35], [1.69, 11.38, 15.35], [0.0, 8.54, 16.79], [0.0, 12.81, 16.79], [3.36, 12.81, 16.79], [1.69, 14.25, 18.22], [-1.69, 2.84, 18.22], [-1.69, 7.11, 19.62], [1.69, 9.98, 19.62], [0.0, 12.81, 21.06], [0.0, 8.54, 21.06], [3.36, 8.54, 21.06], [-5.03, 7.07, 22.47], [5.03, 10.0, 22.47], [-1.59, 5.81, 23.95], [1.69, 11.37, 23.98], [1.25, 8.98, 26.86], [-0.0, 12.78, 25.42], [-3.33, 4.37, 25.19], [1.76, 14.4, 26.65], [-1.79, 2.71, 26.7], [-2.02, 9.39, 46.98], [-4.15, 6.58, 46.9], [-5.69, 8.63, 46.84], [-0.21, 11.12, 46.4], [-1.61, 13.46, 45.87], [-5.04, 7.49, 46.06], [-1.67, 6.77, 46.08], [-1.35, 10.17, 45.88], [1.98, 12.82, 45.82], [0.49, 15.12, 45.54], [0.98, 6.78, 45.1], [-0.73, 9.15, 44.87], [-4.25, 8.02, 44.84], [-3.53, 5.18, 43.72], [4.81, 6.58, 43.72], [-0.12, 12.81, 43.75], [-1.59, 6.73, 43.26], [-2.86, 9.16, 42.95], [0.52, 11.73, 42.85], [0.62, 15.22, 42.75], [-2.7, 5.85, 42.62], [0.67, 8.42, 42.55], [-0.62, 10.85, 42.27], [-3.61, 6.74, 41.73], [-2.03, 4.78, 41.73], [1.32, 12.37, 41.71], [-1.3, 13.72, 40.56], [0.26, 6.54, 40.53], [-1.32, 8.5, 40.54], [0.62, 15.26, 39.98], [2.68, 13.38, 39.66], [-0.68, 7.4, 39.66], [-0.6, 10.88, 39.53], [-0.51, 14.36, 39.41], [-3.86, 8.38, 39.4], [-1.8, 6.5, 39.09], [-1.45, 15.22, 38.53], [0.13, 13.27, 38.52], [0.12, 8.04, 38.51], [-2.5, 9.39, 37.35], [-4.3, 6.48, 37.33], [-5.87, 8.43, 37.34], [-0.58, 10.92, 36.77], [-1.88, 13.32, 36.46], [-5.24, 7.34, 36.45], [-1.8, 6.55, 36.33], [-1.71, 10.02, 36.2], [1.65, 12.59, 36.2], [0.35, 14.99, 35.88], [0.71, 6.62, 35.33], [-1.07, 8.93, 35.32], [-4.44, 7.97, 35.31], [-3.7, 5.06, 34.15], [4.58, 6.42, 34.13], [-0.36, 12.64, 34.14], [-1.76, 6.56, 33.56], [-3.08, 8.98, 33.3], [0.29, 11.56, 33.25], [0.37, 15.02, 33.11], [-2.91, 5.68, 32.99], [0.44, 8.25, 32.94], [-0.84, 10.68, 32.66], [-3.83, 6.56, 32.11], [-2.27, 4.59, 32.09], [1.1, 12.2, 32.11], [-1.47, 13.77, 31.08], [0.11, 6.44, 30.68], [-1.57, 8.31, 30.91], [0.53, 15.17, 30.36], [2.41, 13.12, 29.96], [-0.92, 7.31, 29.91], [-0.9, 10.84, 29.96], [-0.65, 14.26, 29.85], [-4.07, 8.17, 29.89], [-2.04, 6.37, 29.37], [5.2, 6.62, 28.96], [-0.02, 13.08, 29.13], [-0.26, 8.12, 28.79], [1.34, 5.12, 46.98], [-0.79, 2.31, 46.9], [-2.33, 4.36, 46.84], [3.15, 6.84, 46.4], [1.75, 9.19, 45.87], [-1.68, 3.22, 46.06], [1.68, 2.5, 46.08], [2.01, 5.9, 45.88], [5.33, 8.55, 45.82], [3.85, 10.85, 45.54], [-2.38, 11.05, 45.1], [2.63, 4.88, 44.87], [-0.9, 3.75, 44.84], [-0.17, 0.91, 43.72], [1.45, 10.85, 43.72], [3.24, 8.54, 43.75], [1.77, 2.46, 43.26], [0.5, 4.89, 42.95], [3.88, 7.46, 42.85], [3.98, 10.94, 42.75], [0.66, 1.58, 42.62], [-2.69, 12.7, 42.55], [2.74, 6.58, 42.27], [-0.25, 2.47, 41.73], [-5.39, 9.06, 41.73], [4.68, 8.1, 41.71], [2.06, 9.45, 40.56], [-3.1, 10.81, 40.53], [2.04, 4.22, 40.54], [3.98, 10.99, 39.98], [6.04, 9.11, 39.66], [-4.04, 11.68, 39.66], [2.76, 6.61, 39.53], [2.85, 10.08, 39.41], [-0.5, 4.11, 39.4], [1.55, 2.23, 39.09], [1.91, 10.95, 38.53], [3.49, 8.99, 38.52], [-3.24, 12.31, 38.51], [0.86, 5.12, 37.35], [-0.94, 2.21, 37.33], [-2.52, 4.16, 37.34], [2.77, 6.65, 36.77], [1.48, 9.05, 36.46], [-1.88, 3.07, 36.45], [1.56, 2.28, 36.33], [1.65, 5.75, 36.2], [5.01, 8.32, 36.2], [3.71, 10.71, 35.88], [-2.65, 10.89, 35.33], [2.29, 4.66, 35.32], [-1.08, 3.7, 35.31], [-0.34, 0.78, 34.15], [1.22, 10.69, 34.13], [3.0, 8.37, 34.14], [1.57, 2.31, 33.58], [0.28, 4.71, 33.29], [3.65, 7.29, 33.25], [3.7, 10.75, 33.1], [0.44, 1.42, 33.0], [-2.89, 12.52, 33.03], [2.52, 6.39, 32.67], [-0.5, 2.29, 32.12], [-5.66, 8.87, 32.1], [4.44, 7.95, 32.11], [1.84, 9.32, 31.03], [-3.45, 10.5, 31.07], [1.71, 3.97, 31.04], [3.75, 10.77, 30.26], [5.74, 8.95, 30.04], [-4.3, 11.43, 30.15], [2.81, 6.29, 30.0], [2.56, 9.86, 29.79], [-0.67, 4.02, 29.84], [1.32, 2.03, 29.46], [1.62, 10.71, 28.91], [3.13, 8.72, 28.91], [-3.35, 12.14, 29.22]], "largest_force_eV_per_A": 0.076}, "notes_on_the_results": {"warnings": ["The joined cell has rearranged, moving an atom of Ba in BaAl₂Te₄ by 2.0 Å, and another search could end elsewhere."]}, "run_times": ["structure search with the learned potential PET-MAD and D3 (226 atoms): 1,117 s on 16 vCPUs (AMD EPYC).", "r²SCAN+rVV10 potentials and edges of a bulk crystal in our DFT code, 2 runs (13 to 14 atoms): 5 to 7 s each on 16 vCPUs (AMD EPYC).", "HSE06 band edges of a bulk crystal in our DFT code, 2 runs (13 to 14 atoms): 13 to 21 s each on 16 vCPUs (Intel Xeon).", "r²SCAN+rVV10 relaxation of a slab in our DFT code, 3 runs (70 to 226 atoms): 63 to 794 s each on 16 vCPUs (AMD EPYC).", "r²SCAN+rVV10 single point of a slab in our DFT code, 3 runs (70 to 226 atoms): 30 to 219 s each on 16 vCPUs (AMD EPYC)."]}